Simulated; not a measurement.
{"formula": "Mn3Ni2", "space_group": "P4/mmm", "property": "magnetocrystalline anisotropy and orbital moments", "method": {"name": "r²SCAN with spin–orbit coupling, in the projected form, by second variation, summed by tetrahedra", "program": "dft", "known_error": "On 20 ferromagnetic metals in our tests, given their measured structures and orders, it had the measured easy direction for 16 and the anisotropy constant within a factor of two for 10, but another order can reverse its sign. r²SCAN has no unique form for spins that can tilt. On 60 random magnets with small cells, in the DFT code but with smearing, older PAW data and coarser k-meshes, the spin–orbit part in its multicollinear form, which we trust less, differed from the projected form's by a median of 21%, and had the other sign for 6. In the projected form, second variation came within 10% of self-consistent runs for 56 of the 58 of those that had both."}, "notes": ["These values belong to the calculated collinear order, which may well not be the real one, and another order would have others.", "The anisotropy is for 0 K, and includes the dipolar energy. We haven't tested the orbital moments against measurements.", "The remaining notes are on the crystal's structure and ground state.", "r²SCAN can give a metal moments that are too large, or that the real one lacks, and can choose the wrong order.", "r²SCAN's large moments on Mn made several metals' volumes over 5% too large in our tests."], "values": {"anisotropy_constant_MJ_per_m3": -0.77, "anisotropy_energy_meV_per_magnetic_atom": -0.062, "easy_plane_at_right_angles_to": "c", "direction_is_clear_of_the_k_point_error": true, "field_that_turns_it_out_of_the_plane_T": 1.1, "spin_magnetisation_T": 1.74, "orbital_moments_μB": {"spins along c": {"Mn1": 0.013, "Mn2": 0.007, "Mn3": 0.013, "Mn4": 0.009, "Ni1": 0.051, "Ni2": 0.054}, "spins along a": {"Mn1": 0.012, "Mn2": 0.008, "Mn3": 0.012, "Mn4": 0.011, "Ni1": 0.05, "Ni2": 0.048}}}, "structure": {"cell": {"a": 2.894, "c": 15.382}, "sites": [["Mn", "1a", 0, 0, 0], ["Mn", "1d", 0.5, 0.5, 0.5], ["Mn", "2g", 0, 0, 0.1921], ["Mn", "2g", 0, 0, 0.3862], ["Ni", "2h", 0.5, 0.5, 0.0957], ["Ni", "2h", 0.5, 0.5, 0.2881]], "relaxed_in": "r²SCAN", "starting_structure": "a guess, made by putting other elements into another crystal's structure, and relaxing or resizing it with learned potentials"}, "ground_state": {"method": "r²SCAN", "program": "dft", "energy_above_hull_meV_per_atom": 0, "magnetic_order": "ferrimagnetic"}, "notes_on_the_results": {"notes": ["In the calculated order, spins are parallel out to 2.54 Å, and opposed in all of the Mn2–Mn4 pairs at 2.69 Å and in none of the Mn1–Mn1 pairs at 2.89 Å. An element's sites are numbered as they come in the structure. The real crystal's pattern can be another.", "Spin–orbit coupling is added to the collinear state by second variation. In r²SCAN the spin moments within atomic spheres are Mn1 3.76, Mn2 −3.75, Mn3 3.77, Mn4 3.77, Ni1 1.03, Ni2 1.00 μB. The magnetic atoms are taken to be those of Mn1, Mn2, Mn3, Mn4, Ni1 and Ni2.", "The spins lie in the plane at right angles to c. Along c they cost 0.062 meV per magnetic atom more, so K = −0.77 MJ/m³, to within about 0.01 from the k-points and how they are summed.", "In meV per magnetic atom, the energy along a less that along c is made of −0.012 from spin–orbit coupling in second variation with smearing, −0.001 from removing the smearing and −0.049 from the dipolar fields between the atoms (without a sample's shape). Half the change in each element's spin–orbit energy is Mn −0.005, Ni −0.008. That splits what two elements cause together equally between them, and would add up to the first part if second order were exact.", "Orbital moments are means over a site's atoms, projected on orthogonalised (Löwdin) atomic orbitals, in second variation, and positive where parallel to the atom's spin.", "As a magnet it has no easy axis, and so no magnetic hardness.", "The dipolar part is summed over the spin density of the run without spin–orbit coupling. It leaves out each atom's field on itself, taking an atom to be all the points that lie nearest to it.", "In its projected form, r²SCAN sees the spin density only along the direction that is being tested, so a tilt of the spins away from that direction has no exchange field.", "The finest k-mesh has 4,056 points. The directions' energies are summed on it by tetrahedra, which have no smearing but converge more slowly with the k-mesh. The density, the spin and orbital moments and the elements' shares have a Gaussian smearing of 0.1 eV. The PAW data and the cutoff, of 528 eV, are the defaults of the DFT code."]}, "run_times": {"this_property": ["r²SCAN single point (10 atoms, 507 k-points, spin-polarised): 44 s on 4 vCPUs (Intel Xeon).", "NumPy and SciPy, dipolar sum over the spin density: 8 s on 4 vCPUs (Intel Xeon).", "r²SCAN single point with force-theorem magnetic anisotropy, continued from the converged state (10 atoms, 507 k-points, 4,056-point k-mesh for the non-self-consistent bands, spin-polarised): 13 min on 4 vCPUs (Intel Xeon).", "Together these used 57 vCPU-minutes."]}}